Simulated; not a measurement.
{"material": "Fddd Sc₂Te₃(001) on Fm-3m K₂S(110)", "family": "junctions of semiconductors and insulators", "design": {"substrate": "K2S", "film": "Sc2Te3", "fit": 1}, "method": "One abrupt interface between two stoichiometric slabs in vacuum, at 0 K, with the film strained to the substrate. Indices are on the axes of each space group's standard setting. Each crystal was relaxed beforehand in r²SCAN+rVV10 in VASP. The learned potential PET-MAD ranked its faces and endings, and with D3 chose the arrangement, and but for magnetic metals and some other magnets set the film's thinning and inner displacements and each slab's far face, which DFT holds as they are. r²SCAN+rVV10 in our DFT code (PAW, 480 eV, dipole correction) relaxed up to 6 Å on each side of the interface, and the same atoms of each slab alone, for up to three pairs of endings. The values are those of the pair with the highest work of separation less the cost of its two cuts, which is the potential's less what the bare slabs gain in DFT. Band edges are those of the unstrained bulk crystals in HSE06, plus any spin–orbit shift from r²SCAN in VASP, lined up by the atoms' potentials in each slab's middle, and followed to the interface along any field there.", "check_against_measurements": {"summary": "The valence offsets were compared with published measurements on 103 pairs, whatever face was measured, and the conduction offsets on 40, many of them derived from measured gaps. They were 0.91 and 0.93 eV off (root mean square). Half of the valence offsets were within 0.38 eV, but 19 missed by over 1 eV, and the worst by 3.9 eV. Sorted afterwards, those with a face that is said to be made neutral by a partly filled plane, or with a warning of a field, did no better than predicting no change, and those with a gap of over 6 eV were about 1.2 eV off. The work and the dipole are unchecked. About a fifth of the library was added after this comparison: most of its magnets, ordered alloys and semimetals, every crystal of over 24 atoms, and those with Pr, Nd or a noble gas.", "properties": {"valence offset": {"bar": "missed, with a mean error in a change of 0.92 eV, against a bar of 0.35 and 1.76 for predicting no change", "least_change_taken_as_resolved": "0.95 eV"}, "conduction offset": {"bar": "missed, with a mean error in a change of 0.70 eV, against a bar of 0.35 and 1.42 for predicting no change", "least_change_taken_as_resolved": "0.95 eV"}}}, "known_limit": "Our DFT code often warns that a k-mesh, which is shifted off Γ, lacks the crystal's symmetry. For 107 bulk crystals with that warning, the HSE06 gaps were within 0.1 eV of VASP's. Its effect on the slabs is untested.", "warnings": ["Nothing tests how far the two crystals would react in time, or whether this interface could be grown. Other faces, endings or oxygen contents can give very different values."], "caution": "Some of these results are doubtful; see the notes after them.", "substrate": {"formula": "K2S", "space_group": "Fm-3m", "lattice_lengths_A": [7.365, 7.365, 7.365], "face": "(110)", "cells_in_the_ending": 1, "outer_planes_before_relaxing": "K₂S, K₂S at 2.6 Å", "on_the_relaxed_bare_face": "each element's outermost atom lies at a depth of 0.0 Å for K and 0.2 Å for S", "hse06_gap_eV": 3.36, "r2scan_rvv10_gap_without_spin_orbit_coupling_eV": 2.68, "spin_orbit_coupling_included": false, "bare_ionisation_energy_eV": 4.56, "bare_electron_affinity_eV": 1.2}, "film": {"formula": "Sc2Te3", "space_group": "Fddd", "lattice_lengths_A": [8.261, 11.688, 24.725], "face": "(001)", "cells_in_the_ending": 1, "outer_planes_before_relaxing": "ScTe₂, Sc₂Te₂ at 2.1 Å", "on_the_relaxed_bare_face": "each element's outermost atom lies at a depth of 0.0 Å for Te and 0.5 Å for Sc", "note": "The lattice lengths are the unstrained crystal's, and the bare levels the strained film's.", "hse06_gap_eV": 0.33, "r2scan_rvv10_gap_without_spin_orbit_coupling_eV": 0.25, "spin_orbit_coupling_included": true, "bare_ionisation_energy_eV": 4.81, "bare_electron_affinity_eV": 4.48}, "fit": "3 cells of Sc₂Te₃(001) on 4 of K₂S(110), with [110] along [001], in 153.4 Å² and 204 atoms; the film is strained by +3.0% and +2.9% in the plane and −1.1% along its normal", "values": {"valence_offset_eV": 1.45, "conduction_offset_eV": -1.58, "work_of_separation_J_per_m2": 0.76, "shortest_distance_across_A": 2.35, "interface_dipole_eV": 1.7, "alignment": "straddling (type I), with the lower conduction edge in Sc₂Te₃ and the higher valence edge in Sc₂Te₃"}, "standard_errors": {}, "definitions": {"valence_offset_eV": "The film's valence edge less the substrate's.", "conduction_offset_eV": "The film's conduction edge less the substrate's.", "work_of_separation_J_per_m2": "The energy to part the interface into two relaxed slabs, with the film still strained.", "shortest_distance_across_A": "The shortest distance between an atom of the substrate and one of the film.", "interface_dipole_eV": "How far joining raises the film's levels against the substrate's, from where a common vacuum level puts them."}, "search": ["the learned potential PET-MAD, with D3's dispersion, relaxed 32 placings, and has a work of separation of 0.81 J/m² for this one", "K₂S ends, before relaxing and in one cell of its face, in K₂S, K₂S at 2.6 Å", "Sc₂Te₃ ends, before relaxing and in one cell of its face, in ScTe₂, Sc₂Te₂ at 2.1 Å"], "other_endings": [], "bonding": "shortest distance across 2.35 Å (Sc–S, the film's atom first); contacts within 1.17 times their covalent radii and 0.7 Å of both atoms' shortest: Sc–S 2.0 per nm² at 2.35–2.44 Å, Te–K 11.1 per nm² at 3.26–3.95 Å", "structure": {"cell_A": [[0.0, 7.365, 0.0], [-20.833, 0.0, 0.0], [0.0, 0.0, 53.76]], "symbols": "K K S K K S K K S K K S K K S K K S K K S K K S K K S K K S K K S K K S K K S K K S K K S K K S K K S K K S K K S K K S K K S K K S K K S K K S K K S K K S K K S K K S Te Te Sc Sc Te Te Sc Sc Te Te Te Te Sc Sc Te Te Sc Sc Te Te Te Te Sc Sc Te Te Sc Sc Te Te Te Te Sc Sc Te Te Sc Sc Te Te Te Te Sc Sc Te Te Sc Sc Te Te Te Te Sc Sc Te Te Sc Sc Te Te Te Te Sc Sc Te Te Sc Sc Te Te Te Te Sc Sc Te Te Sc Sc Te Te Te Te Sc Sc Te Te Sc Sc Te Te Te Te Sc Sc Te Te Sc Sc Te Te Te Te Sc Sc Te Te Sc Sc Te Te Te Te Sc Sc Te Te Sc Sc Te Te", "substrate_atoms": 84, "positions_from_the_learned_potential_A": [[-13.02, 1.71, 6.58], [-13.02, 5.66, 6.58], [-15.63, 7.36, 6.75], [-15.63, 5.51, 9.21], [-15.63, 1.86, 9.21], [-13.03, 3.68, 9.09], [-13.02, 1.84, 11.76], [-13.02, 5.52, 11.76], [-15.62, 0.0, 11.76], [-15.62, 5.52, 14.36], [-15.62, 1.84, 14.36], [-13.02, 3.68, 14.36], [-13.02, 1.84, 16.97], [-13.02, 5.52, 16.97], [-15.62, 0.0, 16.97], [-15.5, 5.54, 19.64], [-15.67, 1.85, 19.5], [-13.08, 3.68, 19.55], [-13.19, 1.67, 21.99], [-12.02, 5.31, 22.56], [-15.2, 6.64, 22.61], [-7.81, 1.71, 6.58], [-7.81, 5.66, 6.58], [-10.42, 7.36, 6.75], [-10.42, 5.51, 9.21], [-10.42, 1.86, 9.21], [-7.82, 3.68, 9.09], [-7.81, 1.84, 11.76], [-7.81, 5.52, 11.76], [-10.42, 0.0, 11.76], [-10.42, 5.52, 14.36], [-10.42, 1.84, 14.36], [-7.81, 3.68, 14.36], [-7.81, 1.84, 16.97], [-7.81, 5.52, 16.97], [-10.42, 0.0, 16.97], [-10.57, 5.56, 19.38], [-10.41, 2.09, 19.25], [-7.8, 3.76, 19.54], [-8.53, 2.44, 22.59], [-8.03, 6.03, 21.55], [-10.49, 0.3, 21.53], [-2.61, 1.71, 6.58], [-2.61, 5.66, 6.58], [-5.21, 7.36, 6.75], [-5.21, 5.51, 9.21], [-5.21, 1.86, 9.21], [-2.61, 3.68, 9.09], [-2.6, 1.84, 11.76], [-2.6, 5.52, 11.76], [-5.21, 0.0, 11.76], [-5.21, 5.52, 14.36], [-5.21, 1.84, 14.36], [-2.6, 3.68, 14.36], [-2.6, 1.84, 16.97], [-2.6, 5.52, 16.97], [-5.21, 0.0, 16.97], [-5.09, 5.52, 19.69], [-5.39, 1.85, 19.66], [-2.7, 3.61, 19.53], [-2.91, 2.11, 22.22], [-3.47, 5.58, 23.87], [-5.6, 0.08, 22.52], [-18.23, 1.71, 6.58], [-18.23, 5.66, 6.58], [-0.0, 7.36, 6.75], [-0.0, 5.51, 9.21], [-0.0, 1.86, 9.21], [-18.23, 3.68, 9.09], [-18.23, 1.84, 11.76], [-18.23, 5.52, 11.76], [0.0, 0.0, 11.76], [0.0, 5.52, 14.36], [0.0, 1.84, 14.36], [-18.23, 3.68, 14.36], [-18.23, 1.84, 16.97], [-18.23, 5.52, 16.97], [0.0, 0.0, 16.97], [-0.01, 5.14, 20.14], [-20.68, 1.84, 19.6], [-18.09, 3.71, 19.39], [-17.66, 4.39, 22.32], [-17.69, 0.89, 23.79], [-20.48, 2.75, 22.56], [-15.83, 6.65, 47.18], [-19.07, 2.12, 47.17], [-17.45, 4.39, 46.66], [-0.09, 3.16, 45.18], [-19.26, 5.64, 44.98], [-15.63, 3.12, 44.99], [-17.45, 0.7, 45.19], [-17.45, 4.38, 43.01], [-19.11, 1.96, 43.1], [-15.78, 6.81, 43.09], [-15.76, 3.14, 41.01], [-19.13, 5.62, 41.02], [-17.45, 0.69, 41.0], [-17.45, 4.38, 38.98], [-15.72, 6.85, 38.99], [-19.17, 1.91, 39.0], [-13.97, 1.92, 39.01], [-17.44, 0.7, 36.99], [-19.18, 5.66, 36.98], [-15.71, 3.1, 36.98], [-19.18, 1.87, 34.9], [-15.71, 6.89, 34.9], [-0.08, 6.84, 34.89], [-17.45, 0.7, 32.87], [-15.69, 3.14, 32.88], [-19.2, 5.62, 32.88], [-13.98, 5.61, 32.89], [-13.97, 1.93, 30.88], [-15.66, 6.85, 30.87], [-19.23, 1.91, 30.86], [-19.21, 5.55, 28.89], [-15.65, 3.26, 28.84], [-13.96, 5.66, 28.79], [-0.09, 6.84, 26.92], [-19.1, 1.94, 26.86], [-15.9, 7.0, 26.96], [-17.44, 4.43, 26.82], [-20.81, 3.08, 24.88], [-15.59, 3.35, 24.77], [-19.31, 5.58, 24.91], [-8.88, 1.74, 47.18], [-12.12, 4.57, 47.17], [-10.5, 6.84, 46.66], [-13.98, 5.61, 45.18], [-12.32, 0.73, 44.98], [-8.69, 5.58, 44.99], [-10.5, 3.16, 45.19], [-10.5, 6.84, 43.01], [-12.17, 4.42, 43.1], [-8.83, 1.9, 43.09], [-8.82, 5.59, 41.01], [-12.19, 0.71, 41.02], [-10.5, 3.15, 41.0], [-10.51, 6.83, 38.98], [-8.78, 1.94, 38.99], [-12.22, 4.37, 39.0], [-7.03, 4.38, 39.01], [-10.5, 3.15, 36.99], [-12.24, 0.75, 36.98], [-8.76, 5.56, 36.98], [-12.24, 4.33, 34.9], [-8.77, 1.98, 34.9], [-13.97, 1.93, 34.89], [-10.5, 3.15, 32.87], [-8.75, 5.59, 32.88], [-12.25, 0.71, 32.88], [-7.03, 0.7, 32.89], [-7.03, 4.38, 30.88], [-8.72, 1.94, 30.87], [-12.29, 4.37, 30.86], [-12.27, 0.7, 28.84], [-8.7, 5.59, 28.8], [-7.05, 0.66, 28.78], [-13.94, 2.04, 26.83], [-12.38, 4.54, 26.59], [-8.61, 1.75, 26.55], [-10.5, 6.81, 26.8], [-14.39, 6.03, 24.83], [-8.71, 5.59, 24.77], [-12.27, 0.68, 24.93], [-1.94, 4.2, 47.18], [-5.18, 7.03, 47.17], [-3.56, 1.93, 46.66], [-7.03, 0.7, 45.18], [-5.37, 3.19, 44.98], [-1.74, 0.67, 44.99], [-3.56, 5.61, 45.19], [-3.56, 1.93, 43.01], [-5.22, 6.87, 43.1], [-1.89, 4.35, 43.09], [-1.87, 0.68, 41.01], [-5.25, 3.17, 41.02], [-3.56, 5.6, 41.0], [-3.56, 1.92, 38.98], [-1.84, 4.39, 38.99], [-5.28, 6.82, 39.0], [-0.09, 6.83, 39.01], [-3.55, 5.61, 36.99], [-5.3, 3.21, 36.98], [-1.82, 0.64, 36.98], [-5.29, 6.78, 34.9], [-1.82, 4.44, 34.9], [-7.03, 4.38, 34.89], [-3.56, 5.61, 32.87], [-1.81, 0.68, 32.88], [-5.31, 3.16, 32.88], [-0.09, 3.15, 32.89], [-0.08, 6.84, 30.88], [-1.77, 4.4, 30.87], [-5.34, 6.82, 30.86], [-5.36, 3.07, 28.83], [-1.79, 0.76, 28.9], [-0.09, 3.16, 28.85], [-7.06, 4.26, 26.76], [-5.15, 6.71, 26.89], [-1.83, 4.35, 26.77], [-3.55, 1.92, 26.85], [-6.61, 0.37, 24.75], [-1.73, 0.75, 24.97], [-5.34, 3.0, 24.77]], "relaxed_positions_A": [[-13.02, 1.71, 6.58], [-13.02, 5.66, 6.58], [-15.63, 7.36, 6.75], [-15.63, 5.51, 9.21], [-15.63, 1.86, 9.21], [-13.03, 3.68, 9.09], [-13.02, 1.84, 11.76], [-13.02, 5.52, 11.76], [-15.62, 0.0, 11.76], [-15.62, 5.52, 14.36], [-15.62, 1.84, 14.36], [-13.02, 3.68, 14.36], [-13.02, 1.84, 16.97], [-13.02, 5.52, 16.97], [-15.62, 0.0, 16.97], [-15.5, 5.55, 19.63], [-15.68, 1.87, 19.49], [-13.07, 3.69, 19.59], [-13.18, 1.64, 21.96], [-12.08, 5.27, 22.47], [-15.21, 6.61, 22.66], [-7.81, 1.71, 6.58], [-7.81, 5.66, 6.58], [-10.42, 7.36, 6.75], [-10.42, 5.51, 9.21], [-10.42, 1.86, 9.21], [-7.82, 3.68, 9.09], [-7.81, 1.84, 11.76], [-7.81, 5.52, 11.76], [-10.42, 0.0, 11.76], [-10.42, 5.52, 14.36], [-10.42, 1.84, 14.36], [-7.81, 3.68, 14.36], [-7.81, 1.84, 16.97], [-7.81, 5.52, 16.97], [-10.42, 0.0, 16.97], [-10.55, 5.56, 19.35], [-10.41, 2.06, 19.26], [-7.8, 3.76, 19.56], [-8.5, 2.43, 22.52], [-8.02, 6.03, 21.56], [-10.49, 0.28, 21.57], [-2.61, 1.71, 6.58], [-2.61, 5.66, 6.58], [-5.21, 7.36, 6.75], [-5.21, 5.51, 9.21], [-5.21, 1.86, 9.21], [-2.61, 3.68, 9.09], [-2.6, 1.84, 11.76], [-2.6, 5.52, 11.76], [-5.21, 0.0, 11.76], [-5.21, 5.52, 14.36], [-5.21, 1.84, 14.36], [-2.6, 3.68, 14.36], [-2.6, 1.84, 16.97], [-2.6, 5.52, 16.97], [-5.21, 0.0, 16.97], [-5.1, 5.52, 19.66], [-5.38, 1.84, 19.63], [-2.69, 3.61, 19.57], [-2.91, 2.13, 22.23], [-3.49, 5.59, 23.85], [-5.61, 0.11, 22.56], [-18.23, 1.71, 6.58], [-18.23, 5.66, 6.58], [-0.0, 7.36, 6.75], [-0.0, 5.51, 9.21], [-0.0, 1.86, 9.21], [-18.23, 3.68, 9.09], [-18.23, 1.84, 11.76], [-18.23, 5.52, 11.76], [0.0, 0.0, 11.76], [0.0, 5.52, 14.36], [0.0, 1.84, 14.36], [-18.23, 3.68, 14.36], [-18.23, 1.84, 16.97], [-18.23, 5.52, 16.97], [0.0, 0.0, 16.97], [-0.02, 5.16, 20.08], [-20.69, 1.86, 19.59], [-18.1, 3.71, 19.41], [-17.67, 4.39, 22.31], [-17.7, 0.89, 23.77], [-20.47, 2.76, 22.6], [-15.82, 6.65, 47.2], [-19.06, 2.12, 47.2], [-17.44, 4.39, 46.68], [-0.08, 3.16, 45.2], [-19.26, 5.65, 45.01], [-15.63, 3.13, 45.01], [-17.44, 0.71, 45.21], [-17.44, 4.39, 43.03], [-19.11, 1.96, 43.12], [-15.77, 6.81, 43.12], [-15.76, 3.14, 41.04], [-19.13, 5.63, 41.04], [-17.44, 0.7, 41.02], [-17.45, 4.38, 39.01], [-15.72, 6.85, 39.02], [-19.16, 1.92, 39.02], [-13.97, 1.93, 39.03], [-17.44, 0.7, 37.01], [-19.18, 5.67, 37.0], [-15.7, 3.1, 37.0], [-19.18, 1.88, 34.93], [-15.71, 6.89, 34.93], [-0.08, 6.84, 34.91], [-17.44, 0.7, 32.9], [-15.69, 3.14, 32.91], [-19.19, 5.62, 32.91], [-13.98, 5.61, 32.92], [-13.97, 1.93, 30.9], [-15.66, 6.86, 30.89], [-19.23, 1.92, 30.89], [-19.22, 5.54, 28.91], [-15.64, 3.26, 28.87], [-13.95, 5.66, 28.81], [-0.09, 6.82, 26.93], [-19.1, 1.93, 26.89], [-15.9, 7.0, 26.99], [-17.43, 4.42, 26.84], [-20.8, 3.09, 24.91], [-15.6, 3.34, 24.82], [-19.29, 5.58, 24.95], [-8.88, 1.74, 47.2], [-12.12, 4.58, 47.2], [-10.5, 6.85, 46.68], [-13.97, 5.62, 45.2], [-12.32, 0.74, 45.01], [-8.69, 5.58, 45.01], [-10.5, 3.16, 45.21], [-10.5, 6.84, 43.03], [-12.16, 4.42, 43.12], [-8.83, 1.9, 43.12], [-8.81, 5.6, 41.04], [-12.19, 0.72, 41.04], [-10.5, 3.15, 41.02], [-10.5, 6.84, 39.01], [-8.78, 1.94, 39.02], [-12.22, 4.37, 39.02], [-7.03, 4.38, 39.03], [-10.5, 3.16, 37.01], [-12.24, 0.76, 37.0], [-8.76, 5.56, 37.0], [-12.23, 4.33, 34.93], [-8.76, 1.98, 34.93], [-13.97, 1.93, 34.91], [-10.5, 3.15, 32.9], [-8.75, 5.6, 32.91], [-12.25, 0.71, 32.91], [-7.03, 0.7, 32.92], [-7.03, 4.38, 30.9], [-8.71, 1.95, 30.89], [-12.29, 4.37, 30.89], [-12.26, 0.69, 28.86], [-8.71, 5.61, 28.82], [-7.04, 0.66, 28.79], [-13.93, 2.03, 26.84], [-12.37, 4.53, 26.61], [-8.62, 1.77, 26.58], [-10.49, 6.81, 26.8], [-14.4, 6.02, 24.85], [-8.69, 5.61, 24.8], [-12.28, 0.66, 24.94], [-1.93, 4.2, 47.2], [-5.17, 7.03, 47.2], [-3.56, 1.94, 46.68], [-7.03, 0.7, 45.2], [-5.37, 3.19, 45.01], [-1.74, 0.67, 45.01], [-3.56, 5.62, 45.21], [-3.55, 1.93, 43.03], [-5.22, 6.88, 43.12], [-1.89, 4.35, 43.12], [-1.87, 0.69, 41.04], [-5.24, 3.17, 41.04], [-3.56, 5.61, 41.02], [-3.56, 1.93, 39.01], [-1.83, 4.39, 39.02], [-5.28, 6.83, 39.02], [-0.08, 6.84, 39.03], [-3.55, 5.61, 37.01], [-5.29, 3.21, 37.0], [-1.82, 0.65, 37.0], [-5.29, 6.79, 34.93], [-1.82, 4.44, 34.93], [-7.02, 4.39, 34.91], [-3.56, 5.61, 32.9], [-1.8, 0.69, 32.91], [-5.3, 3.17, 32.91], [-0.09, 3.16, 32.92], [-0.08, 6.84, 30.9], [-1.77, 4.4, 30.89], [-5.34, 6.83, 30.89], [-5.36, 3.07, 28.85], [-1.78, 0.77, 28.92], [-0.08, 3.16, 28.86], [-7.06, 4.27, 26.79], [-5.14, 6.71, 26.92], [-1.83, 4.36, 26.8], [-3.55, 1.93, 26.85], [-6.62, 0.38, 24.77], [-1.72, 0.75, 24.99], [-5.33, 3.01, 24.81]], "largest_force_eV_per_A": 0.059}, "notes_on_the_results": {"warnings": ["r²SCAN all but closes Sc₂Te₃'s gap, so its edges are less sure.", "The joined cell has rearranged, moving an atom of K in K₂S by 3.2 Å, and another search could end elsewhere.", "The crystals have begun to react or mix, and the values include that. These atoms have lost at least half of their shortest bonds to their own crystal, and are bonded to the other: 1 K of K₂S (from S to Te)."]}, "run_times": ["structure search with the learned potential PET-MAD and D3 (204 atoms): 340 s on 16 vCPUs (AMD EPYC).", "r²SCAN+rVV10 potentials and edges of a bulk crystal in our DFT code, 2 runs (3 to 20 atoms): 11 to 26 s each on 16 vCPUs (AMD EPYC, Intel Xeon).", "HSE06 band edges of a bulk crystal in our DFT code (3 atoms): 8 s on 16 vCPUs (AMD EPYC).", "HSE06 band edges of a bulk crystal in our DFT code (20 atoms): 36 s on 60 vCPUs (AMD EPYC).", "r²SCAN+rVV10 relaxation of a slab in our DFT code, 3 runs (84 to 204 atoms): 23 to 770 s each on 16 vCPUs (AMD EPYC).", "r²SCAN+rVV10 single point of a slab in our DFT code (204 atoms): 675 s on 60 vCPUs (Intel Xeon).", "r²SCAN+rVV10 single point of a slab in our DFT code, 2 runs (84 to 120 atoms): 34 to 182 s each on 16 vCPUs (AMD EPYC)."]}